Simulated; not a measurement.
{"material": "P4/nmm TmOI(001) on C2/m Ga₂O₃(100)", "family": "junctions of semiconductors and insulators", "design": {"substrate": "Ga2O3", "film": "TmOI", "fit": 1}, "method": "One abrupt interface between two stoichiometric slabs in vacuum, at 0 K, with the film strained to the substrate. Indices are on the axes of each space group's standard setting. Each crystal was relaxed beforehand in r²SCAN+rVV10 in VASP. The learned potential PET-MAD ranked its faces and endings, and with D3 chose the arrangement, and but for magnetic metals and some other magnets set the film's thinning and inner displacements and each slab's far face, which DFT holds as they are. r²SCAN+rVV10 in our DFT code (PAW, 480 eV, dipole correction) relaxed up to 6 Å on each side of the interface, and the same atoms of each slab alone, for up to three pairs of endings. The values are those of the pair with the highest work of separation less the cost of its two cuts, which is the potential's less what the bare slabs gain in DFT. Band edges are those of the unstrained bulk crystals in HSE06, plus any spin–orbit shift from r²SCAN in VASP, lined up by the atoms' potentials in each slab's middle, and followed to the interface along any field there.", "check_against_measurements": {"summary": "The valence offsets were compared with published measurements on 103 pairs, whatever face was measured, and the conduction offsets on 40, many of them derived from measured gaps. They were 0.91 and 0.93 eV off (root mean square). Half of the valence offsets were within 0.38 eV, but 19 missed by over 1 eV, and the worst by 3.9 eV. Sorted afterwards, those with a face that is said to be made neutral by a partly filled plane, or with a warning of a field, did no better than predicting no change, and those with a gap of over 6 eV were about 1.2 eV off. The work and the dipole are unchecked. About a fifth of the library was added after this comparison: most of its magnets, ordered alloys and semimetals, every crystal of over 24 atoms, and those with Pr, Nd or a noble gas.", "properties": {"valence offset": {"bar": "missed, with a mean error in a change of 0.92 eV, against a bar of 0.35 and 1.76 for predicting no change", "least_change_taken_as_resolved": "0.95 eV"}, "conduction offset": {"bar": "missed, with a mean error in a change of 0.70 eV, against a bar of 0.35 and 1.42 for predicting no change", "least_change_taken_as_resolved": "0.95 eV"}}}, "known_limit": "Where our DFT code holds a lanthanide's 4f shell in the core, it uses pslibrary's PAW files with an added f projector. That projector was set by agreement with VASP, so a repeat in VASP isn't wholly independent. Our DFT code often warns that a k-mesh, which is shifted off Γ, lacks the crystal's symmetry. For 107 bulk crystals with that warning, the HSE06 gaps were within 0.1 eV of VASP's. Its effect on the slabs is untested.", "warnings": ["The 4f electrons of Tm are held in the core, as for a trivalent atom, by pslibrary's PAW files with an added f projector that was set by agreement with VASP.", "Nothing tests how far the two crystals would react in time, or whether this interface could be grown. Other faces, endings or oxygen contents can give very different values."], "substrate": {"formula": "Ga2O3", "space_group": "C2/m", "lattice_lengths_A": [12.235, 3.04, 5.807], "face": "(100)", "cells_in_the_ending": 1, "outer_planes_before_relaxing": "GaO₂, Ga at 1.0 Å, O₂ at 2.1 Å", "on_the_relaxed_bare_face": "each element's outermost atom lies at a depth of 0.0 Å for O and 0.3 Å for Ga", "hse06_gap_eV": 4.17, "r2scan_rvv10_gap_without_spin_orbit_coupling_eV": 2.97, "spin_orbit_coupling_included": true, "bare_ionisation_energy_eV": 8.13, "bare_electron_affinity_eV": 3.96}, "film": {"formula": "TmOI", "space_group": "P4/nmm", "lattice_lengths_A": [3.853, 3.853, 9.14], "face": "(001)", "cells_in_the_ending": 1, "outer_planes_before_relaxing": "I, Tm at 1.9 Å, O₂ at 3.0 Å", "on_the_relaxed_bare_face": "each element's outermost atom lies at a depth of 0.0 Å for I, 1.9 Å for Tm and 3.0 Å for O", "note": "The lattice lengths are the unstrained crystal's, and the bare levels the strained film's.", "hse06_gap_eV": 4.01, "r2scan_rvv10_gap_without_spin_orbit_coupling_eV": 3.72, "spin_orbit_coupling_included": true, "bare_ionisation_energy_eV": 6.31, "bare_electron_affinity_eV": 2.3}, "fit": "5 cells of TmOI(001) on 4 of Ga₂O₃(100), with [2-10] along [021], in 70.6 Å² and 220 atoms; the film is strained by −0.2% and −4.7% in the plane and +2.6% along its normal", "values": {"valence_offset_eV": 1.68, "conduction_offset_eV": 1.52, "work_of_separation_J_per_m2": 0.28, "shortest_distance_across_A": 3.43, "interface_dipole_eV": -0.15, "alignment": "staggered (type II), with the lower conduction edge in Ga₂O₃ and the higher valence edge in TmOI"}, "standard_errors": {}, "definitions": {"valence_offset_eV": "The film's valence edge less the substrate's.", "conduction_offset_eV": "The film's conduction edge less the substrate's.", "work_of_separation_J_per_m2": "The energy to part the interface into two relaxed slabs, with the film still strained.", "shortest_distance_across_A": "The shortest distance between an atom of the substrate and one of the film.", "interface_dipole_eV": "How far joining raises the film's levels against the substrate's, from where a common vacuum level puts them."}, "search": ["the learned potential PET-MAD, with D3's dispersion, relaxed 32 placings, and has a work of separation of 0.28 J/m² for this one", "Ga₂O₃ ends, before relaxing and in one cell of its face, in GaO₂, Ga at 1.0 Å, O₂ at 2.1 Å", "TmOI ends, before relaxing and in one cell of its face, in I, Tm at 1.9 Å, O₂ at 3.0 Å", "the potential has no spin, and was given Y in place of Tm"], "other_endings": [], "bonding": "shortest distance across 3.43 Å (I–O, the film's atom first); contacts within 1.17 times their covalent radii and 0.7 Å of both atoms' shortest: none", "structure": {"cell_A": [[6.079, 5.807, 0.0], [-6.079, 5.807, 0.0], [0.0, 0.0, 56.0]], "symbols": "O O Ga Ga O O Ga Ga O O O O Ga Ga O O Ga Ga O O O O Ga Ga O O Ga Ga O O O O Ga Ga O O Ga Ga O O O O Ga Ga O O Ga Ga O O O O Ga Ga O O Ga Ga O O O O Ga Ga O O Ga Ga O O O O Ga Ga O O Ga Ga O O O O Ga Ga O O Ga Ga O O O O Ga Ga O O Ga Ga O O O O Ga Ga O O Ga Ga O O O O Ga Ga O O Ga Ga O O O O Ga Ga O O Ga Ga O O O O Ga Ga O O Ga Ga O O O O Ga Ga O O Ga Ga O O O O Ga Ga O O Ga Ga O O I Tm O O Tm I I Tm O O Tm I I Tm O O Tm I I Tm O O Tm I I Tm O O Tm I I Tm O O Tm I I Tm O O Tm I I Tm O O Tm I I Tm O O Tm I I Tm O O Tm I", "substrate_atoms": 160, "positions_from_the_learned_potential_A": [[-1.52, 7.03, 7.6], [4.56, 4.52, 7.62], [3.04, 5.78, 7.88], [-1.52, 8.67, 8.48], [-3.04, 8.66, 9.54], [-3.04, 5.8, 9.77], [4.56, 5.77, 10.78], [-0.0, 8.76, 11.49], [-1.52, 9.96, 11.62], [-1.52, 7.38, 11.69], [-3.04, 8.56, 13.51], [-0.0, 5.95, 13.6], [-1.52, 7.16, 13.68], [3.04, 4.34, 14.49], [-1.52, 10.11, 15.53], [-1.52, 7.29, 15.61], [-3.04, 7.25, 16.65], [4.56, 4.43, 17.46], [3.04, 5.64, 17.54], [3.04, 3.03, 17.62], [-1.52, 10.01, 19.45], [-1.52, 7.41, 19.54], [-3.04, 8.62, 19.62], [4.56, 5.8, 20.43], [3.04, 5.76, 21.47], [3.04, 2.94, 21.55], [-1.52, 8.71, 22.59], [-0.0, 5.89, 23.4], [-1.52, 7.1, 23.48], [4.56, 4.49, 23.57], [3.04, 5.66, 25.39], [-0.0, 8.89, 25.46], [-1.52, 10.09, 25.58], [-3.03, 7.28, 26.3], [-1.52, 7.25, 27.33], [4.56, 4.38, 27.54], [3.04, 4.37, 28.58], [-1.52, 7.27, 29.23], [-3.05, 8.53, 29.47], [-3.04, 6.02, 29.5], [-4.56, 7.03, 7.6], [1.52, 4.52, 7.62], [-0.0, 5.78, 7.88], [1.52, 2.87, 8.48], [-0.0, 2.85, 9.54], [-0.0, 11.61, 9.77], [1.52, 5.77, 10.78], [3.04, 2.96, 11.49], [1.52, 4.15, 11.62], [1.52, 1.57, 11.69], [0.0, 2.75, 13.51], [-3.04, 5.95, 13.6], [-4.56, 7.16, 13.68], [0.0, 4.34, 14.49], [1.52, 4.3, 15.53], [1.52, 1.48, 15.61], [0.0, 1.44, 16.65], [1.52, 4.43, 17.46], [0.0, 5.64, 17.54], [-0.0, 3.03, 17.62], [1.52, 4.21, 19.45], [1.52, 1.6, 19.54], [0.0, 2.81, 19.62], [1.52, 5.8, 20.43], [-0.0, 5.76, 21.47], [-0.0, 2.94, 21.55], [1.52, 2.9, 22.59], [-3.04, 5.89, 23.4], [-4.56, 7.1, 23.48], [1.52, 4.49, 23.57], [-0.0, 5.67, 25.39], [3.04, 3.09, 25.47], [1.52, 4.28, 25.58], [0.0, 1.47, 26.29], [-4.56, 7.24, 27.31], [1.52, 4.39, 27.53], [-0.0, 4.38, 28.58], [1.52, 1.47, 29.2], [-0.01, 2.72, 29.44], [0.0, 0.22, 29.48], [1.52, 7.03, 7.6], [-4.56, 4.52, 7.62], [-0.0, 11.58, 7.88], [1.52, 8.67, 8.48], [-0.0, 8.66, 9.54], [-0.0, 5.8, 9.77], [-4.56, 5.77, 10.78], [-3.04, 2.96, 11.49], [1.52, 9.96, 11.62], [1.52, 7.38, 11.69], [-0.0, 8.56, 13.51], [3.04, 5.95, 13.6], [1.52, 7.16, 13.68], [0.0, 10.15, 14.49], [1.52, 10.11, 15.53], [1.52, 7.29, 15.61], [-0.0, 7.25, 16.65], [-4.56, 4.43, 17.46], [0.0, 11.45, 17.54], [-0.0, 8.84, 17.62], [1.52, 10.01, 19.45], [1.52, 7.41, 19.54], [0.0, 8.62, 19.62], [-4.56, 5.8, 20.43], [-0.0, 11.56, 21.47], [-0.0, 8.75, 21.55], [1.52, 8.71, 22.59], [3.04, 5.89, 23.4], [1.52, 7.1, 23.48], [-4.56, 4.49, 23.57], [0.0, 11.47, 25.39], [-3.04, 3.09, 25.46], [1.52, 10.09, 25.58], [-0.0, 7.28, 26.3], [1.52, 7.24, 27.32], [-4.56, 4.38, 27.54], [0.0, 10.18, 28.6], [1.52, 7.26, 29.21], [0.0, 8.53, 29.48], [0.0, 6.01, 29.49], [4.56, 7.03, 7.6], [-1.52, 4.52, 7.62], [-3.04, 5.78, 7.88], [-1.52, 2.87, 8.48], [3.04, 8.66, 9.54], [3.04, 5.8, 9.77], [-1.52, 5.77, 10.78], [-0.0, 2.96, 11.49], [-1.52, 4.15, 11.62], [-1.52, 1.57, 11.69], [3.04, 8.56, 13.51], [-0.0, 0.14, 13.6], [4.56, 7.16, 13.68], [-3.04, 4.34, 14.49], [-1.52, 4.3, 15.53], [-1.52, 1.48, 15.61], [3.04, 7.25, 16.65], [-1.52, 4.43, 17.46], [-3.04, 5.64, 17.54], [-3.04, 3.03, 17.62], [-1.52, 4.21, 19.45], [-1.52, 1.6, 19.54], [3.04, 8.62, 19.62], [-1.52, 5.8, 20.43], [-3.04, 5.76, 21.47], [-3.04, 2.94, 21.55], [-1.52, 2.9, 22.59], [-0.0, 0.08, 23.4], [4.56, 7.1, 23.48], [-1.52, 4.49, 23.57], [-3.04, 5.67, 25.39], [0.0, 3.09, 25.46], [-1.52, 4.28, 25.58], [3.04, 7.28, 26.29], [4.56, 7.24, 27.3], [-1.53, 4.39, 27.54], [-3.04, 4.38, 28.59], [-1.52, 1.46, 29.18], [3.04, 8.52, 29.46], [3.05, 6.01, 29.47], [-4.09, 6.18, 48.4], [-1.66, 7.34, 46.46], [-3.48, 7.92, 45.33], [-2.26, 5.6, 45.28], [-4.09, 6.18, 44.16], [-1.65, 7.34, 42.24], [-4.08, 6.18, 38.91], [-1.66, 7.34, 36.96], [-3.48, 7.92, 35.84], [-2.26, 5.6, 35.79], [-4.09, 6.18, 34.66], [-1.65, 7.34, 32.72], [-0.44, 5.02, 48.4], [1.99, 6.18, 46.46], [0.17, 6.76, 45.33], [1.38, 4.44, 45.28], [-0.44, 5.02, 44.16], [1.99, 6.18, 42.24], [-0.44, 5.02, 38.91], [1.99, 6.18, 36.95], [0.17, 6.76, 35.84], [1.39, 4.44, 35.78], [-0.44, 5.02, 34.66], [1.98, 6.2, 32.73], [0.78, 8.51, 48.4], [-2.87, 3.86, 46.46], [1.38, 10.24, 45.33], [2.6, 7.92, 45.28], [0.78, 8.5, 44.16], [-2.87, 3.86, 42.24], [0.78, 8.5, 38.91], [-2.87, 3.86, 36.96], [1.39, 10.25, 35.85], [2.6, 7.92, 35.79], [0.78, 8.51, 34.66], [-2.86, 3.87, 32.74], [4.42, 7.34, 48.4], [0.77, 2.7, 46.46], [-1.05, 3.28, 45.33], [0.17, 0.95, 45.28], [4.42, 7.34, 44.16], [0.78, 2.69, 42.24], [4.43, 7.34, 38.91], [0.78, 2.7, 36.95], [-1.04, 3.28, 35.84], [0.17, 0.95, 35.79], [4.42, 7.34, 34.66], [0.8, 2.68, 32.74], [3.21, 3.86, 48.4], [-0.44, 10.83, 46.46], [3.82, 5.6, 45.33], [-1.05, 9.08, 45.28], [3.21, 3.86, 44.16], [-0.44, 10.82, 42.24], [3.21, 3.86, 38.91], [-0.44, 10.83, 36.96], [3.82, 5.6, 35.84], [-1.05, 9.08, 35.79], [3.21, 3.86, 34.66], [-0.45, 10.82, 32.74]], "relaxed_positions_A": [[-1.52, 7.03, 7.6], [4.56, 4.52, 7.62], [3.04, 5.78, 7.88], [-1.52, 8.67, 8.48], [-3.04, 8.66, 9.54], [-3.04, 5.8, 9.77], [4.56, 5.77, 10.78], [-0.0, 8.76, 11.49], [-1.52, 9.96, 11.62], [-1.52, 7.38, 11.69], [-3.04, 8.56, 13.51], [0.0, 5.95, 13.6], [-1.52, 7.16, 13.68], [3.04, 4.34, 14.49], [-1.52, 10.11, 15.53], [-1.52, 7.29, 15.61], [-3.04, 7.25, 16.65], [4.56, 4.43, 17.46], [3.04, 5.64, 17.54], [3.04, 3.03, 17.62], [-1.52, 10.01, 19.45], [-1.52, 7.41, 19.54], [-3.04, 8.62, 19.62], [4.56, 5.8, 20.43], [3.04, 5.76, 21.47], [3.04, 2.94, 21.55], [-1.52, 8.71, 22.59], [0.0, 5.89, 23.4], [-1.52, 7.1, 23.48], [4.56, 4.49, 23.57], [3.04, 5.66, 25.39], [-0.0, 8.89, 25.46], [-1.52, 10.09, 25.58], [-3.03, 7.28, 26.31], [-1.52, 7.25, 27.34], [4.56, 4.37, 27.53], [3.04, 4.36, 28.58], [-1.52, 7.27, 29.24], [-3.05, 8.53, 29.46], [-3.05, 6.01, 29.48], [-4.56, 7.03, 7.6], [1.52, 4.52, 7.62], [-0.0, 5.78, 7.88], [1.52, 2.87, 8.48], [-0.0, 2.85, 9.54], [-0.0, 11.61, 9.77], [1.52, 5.77, 10.78], [3.04, 2.96, 11.49], [1.52, 4.15, 11.62], [1.52, 1.57, 11.69], [0.0, 2.75, 13.51], [-3.04, 5.95, 13.6], [-4.56, 7.16, 13.68], [0.0, 4.34, 14.49], [1.52, 4.3, 15.53], [1.52, 1.48, 15.61], [0.0, 1.44, 16.65], [1.52, 4.43, 17.46], [0.0, 5.64, 17.54], [0.0, 3.03, 17.62], [1.52, 4.21, 19.45], [1.52, 1.6, 19.54], [0.0, 2.81, 19.62], [1.52, 5.8, 20.43], [0.0, 5.76, 21.47], [0.0, 2.94, 21.55], [1.52, 2.9, 22.59], [-3.04, 5.89, 23.4], [-4.56, 7.1, 23.48], [1.52, 4.49, 23.57], [-0.0, 5.67, 25.39], [3.04, 3.08, 25.46], [1.52, 4.28, 25.58], [0.0, 1.47, 26.3], [-4.56, 7.24, 27.32], [1.52, 4.38, 27.53], [-0.0, 4.38, 28.58], [1.52, 1.46, 29.21], [-0.01, 2.72, 29.43], [0.0, 0.21, 29.46], [1.52, 7.03, 7.6], [-4.56, 4.52, 7.62], [-0.0, 11.58, 7.88], [1.52, 8.67, 8.48], [-0.0, 8.66, 9.54], [-0.0, 5.8, 9.77], [-4.56, 5.77, 10.78], [-3.04, 2.96, 11.49], [1.52, 9.96, 11.62], [1.52, 7.38, 11.69], [0.0, 8.56, 13.51], [3.04, 5.95, 13.6], [1.52, 7.16, 13.68], [0.0, 10.15, 14.49], [1.52, 10.11, 15.53], [1.52, 7.29, 15.61], [0.0, 7.25, 16.65], [-4.56, 4.43, 17.46], [0.0, 11.45, 17.54], [0.0, 8.84, 17.62], [1.52, 10.01, 19.45], [1.52, 7.41, 19.54], [0.0, 8.62, 19.62], [-4.56, 5.8, 20.43], [0.0, 11.56, 21.47], [0.0, 8.75, 21.55], [1.52, 8.71, 22.59], [3.04, 5.89, 23.4], [1.52, 7.1, 23.48], [-4.56, 4.49, 23.57], [0.0, 11.47, 25.39], [-3.04, 3.09, 25.46], [1.52, 10.09, 25.58], [-0.01, 7.28, 26.31], [1.52, 7.24, 27.32], [-4.56, 4.38, 27.53], [0.0, 10.17, 28.59], [1.52, 7.26, 29.22], [0.01, 8.53, 29.47], [0.0, 6.01, 29.48], [4.56, 7.03, 7.6], [-1.52, 4.52, 7.62], [-3.04, 5.78, 7.88], [-1.52, 2.87, 8.48], [3.04, 8.66, 9.54], [3.04, 5.8, 9.77], [-1.52, 5.77, 10.78], [-0.0, 2.96, 11.49], [-1.52, 4.15, 11.62], [-1.52, 1.57, 11.69], [3.04, 8.56, 13.51], [0.0, 0.14, 13.6], [4.56, 7.16, 13.68], [-3.04, 4.34, 14.49], [-1.52, 4.3, 15.53], [-1.52, 1.48, 15.61], [3.04, 7.25, 16.65], [-1.52, 4.43, 17.46], [-3.04, 5.64, 17.54], [-3.04, 3.03, 17.62], [-1.52, 4.21, 19.45], [-1.52, 1.6, 19.54], [3.04, 8.62, 19.62], [-1.52, 5.8, 20.43], [-3.04, 5.76, 21.47], [-3.04, 2.94, 21.55], [-1.52, 2.9, 22.59], [0.0, 0.08, 23.4], [4.56, 7.1, 23.48], [-1.52, 4.49, 23.57], [-3.04, 5.67, 25.39], [0.0, 3.09, 25.46], [-1.52, 4.28, 25.58], [3.03, 7.28, 26.3], [4.56, 7.24, 27.3], [-1.52, 4.39, 27.53], [-3.04, 4.37, 28.59], [-1.52, 1.46, 29.19], [3.04, 8.52, 29.44], [3.05, 6.01, 29.46], [-4.09, 6.19, 48.25], [-1.66, 7.35, 46.31], [-3.48, 7.93, 45.19], [-2.26, 5.6, 45.13], [-4.09, 6.18, 44.01], [-1.65, 7.34, 42.09], [-4.08, 6.18, 38.76], [-1.65, 7.34, 36.85], [-3.47, 7.92, 35.78], [-2.26, 5.6, 35.73], [-4.09, 6.18, 34.66], [-1.64, 7.34, 32.73], [-0.44, 5.02, 48.25], [1.99, 6.18, 46.31], [0.17, 6.76, 45.19], [1.39, 4.44, 45.13], [-0.44, 5.02, 44.01], [1.99, 6.18, 42.09], [-0.44, 5.02, 38.76], [1.99, 6.18, 36.85], [0.17, 6.76, 35.78], [1.39, 4.44, 35.73], [-0.44, 5.02, 34.66], [1.98, 6.2, 32.75], [0.78, 8.51, 48.25], [-2.87, 3.86, 46.31], [1.39, 10.25, 45.19], [2.6, 7.93, 45.13], [0.78, 8.5, 44.01], [-2.87, 3.86, 42.09], [0.78, 8.51, 38.76], [-2.87, 3.86, 36.85], [1.39, 10.25, 35.79], [2.6, 7.93, 35.73], [0.78, 8.51, 34.66], [-2.86, 3.87, 32.75], [4.43, 7.35, 48.25], [0.78, 2.7, 46.31], [-1.05, 3.28, 45.19], [0.17, 0.96, 45.13], [4.42, 7.34, 44.01], [0.78, 2.7, 42.09], [4.43, 7.34, 38.76], [0.78, 2.7, 36.85], [-1.04, 3.28, 35.78], [0.17, 0.96, 35.73], [4.43, 7.34, 34.66], [0.81, 2.69, 32.75], [3.21, 3.86, 48.25], [-0.44, 10.83, 46.31], [3.82, 5.6, 45.19], [-1.05, 9.09, 45.13], [3.21, 3.86, 44.01], [-0.44, 10.83, 42.09], [3.21, 3.86, 38.76], [-0.44, 10.83, 36.85], [3.82, 5.6, 35.78], [-1.05, 9.08, 35.73], [3.21, 3.86, 34.66], [-0.46, 10.82, 32.76]], "largest_force_eV_per_A": 0.037}, "notes_on_the_results": {"warnings": ["In the slab of TmOI, the elements' potentials have shifted from the bulk's by amounts that differ by 0.31 eV, and their mean places its edges."]}, "run_times": ["structure search with the learned potential PET-MAD and D3 (220 atoms): 646 s on 16 vCPUs (AMD EPYC).", "r²SCAN+rVV10 potentials and edges of a bulk crystal in our DFT code, 2 runs (6 to 10 atoms): 6 s each on 16 vCPUs (AMD EPYC).", "HSE06 band edges of a bulk crystal in our DFT code (10 atoms): 10 s on 16 vCPUs (AMD EPYC).", "HSE06 band edges of a bulk crystal in our DFT code (6 atoms): 29 s on 16 vCPUs (AMD EPYC).", "r²SCAN+rVV10 relaxation of a slab in our DFT code, 3 runs (60 to 220 atoms): 50 to 370 s each on 16 vCPUs (AMD EPYC).", "r²SCAN+rVV10 single point of a slab in our DFT code (220 atoms): 309 s on 60 vCPUs (Intel Xeon).", "r²SCAN+rVV10 single point of a slab in our DFT code, 2 runs (60 to 160 atoms): 30 to 216 s each on 16 vCPUs (AMD EPYC)."]}